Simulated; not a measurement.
{"series": "Diffusion of F as an interstitial along grain boundaries of Al3Sc (L12)", "what_changes": "the boundary", "about": "These values are gathered from the members' own records, and the series may have further members that aren't given here. A pair of members is compared in the methods that have both. The methods disagree on it if two put it in opposite orders, each by more than any stated margin, and it's otherwise too close to tell if one is within that margin. Signs are counted likewise. A percentage is null where the mean size is within the margin. Agreement between methods doesn't show that they're right.", "quantities": [{"quantity": "migration barrier in the easiest direction, in eV", "methods_and_checks": ["r²SCAN forms and saddles in the DFT code, from a learned potential's search, with the other methods as single points on those structures, scaled to their own lattices. They're at 0 K, with one defect in a small periodic cell. Each migration barrier counts from the lowest state in its own cell, so a boundary that binds the mover can have a higher one than the crystal and still carry more. A migration barrier leaves out the cost of forming the defect. Antisites weren't sought beside a guest, while one of the host's own defects stands for any small group that was found with that atom less or more. Too few measurements could be compared to pass or fail our migration barriers in conducting compounds. The mean error of r²SCAN was 1.56 eV for 3 loosely measured activation energies of guests in films of TiN (205% of their size, with all of ours too high). Such measurements disagree widely, and a film may have open gaps between its grains."], "members": [{"member": "Σ11 (113)[1-10] symmetric tilt boundary", "r²SCAN": 0.94, "PBEsol": 0.85, "RPBE": 0.81}, {"member": "Σ5 (210)[001] symmetric tilt boundary", "note": "For F as an interstitial, at the boundary: its lowest form also has Al of the clean cell over 0.7 Å from any site, as when the guest pushes an atom aside or takes its place. Its routes don't pass that form, so its barriers assume equilibrium between the forms, and leaving it may take more.", "r²SCAN": 0.42, "PBEsol": 0.52, "RPBE": 0.45}, {"member": "Σ3 (112)[1-10] symmetric tilt boundary", "r²SCAN": 0.72, "PBEsol": 0.64, "RPBE": 0.57}, {"member": "Σ5 (310)[001] symmetric tilt boundary", "note": "For F as an interstitial, at the boundary: its highest hop along [001] moves 3 atoms at once, by 6.3 Å in all, in a cell only 8.2 Å wide, so its barrier may depend on that width.", "r²SCAN": 0.83, "PBEsol": 0.69, "RPBE": 0.72}], "agreement": {"margin": 0.05, "all methods": {"on_each_member's_sign": {"agree": 4, "disagree": 0}, "on_each_pair's_order": {"agree": 5, "disagree": 0, "too_close_to_tell": 1}}, "PBEsol against r²SCAN": {"on_each_member's_sign": {"agree": 4, "disagree": 0}, "on_each_pair's_order": {"agree": 5, "disagree": 0, "too_close_to_tell": 1}, "mean_difference": -0.0525, "mean_absolute_difference_as_percent_of_the_mean_size": 14.1, "mean_absolute_difference_in_changes_between_members_as_percent_of_their_mean_size": 43.7}, "RPBE against r²SCAN": {"on_each_member's_sign": {"agree": 4, "disagree": 0}, "on_each_pair's_order": {"agree": 6, "disagree": 0}, "mean_difference": -0.09, "mean_absolute_difference_as_percent_of_the_mean_size": 14.4, "mean_absolute_difference_in_changes_between_members_as_percent_of_their_mean_size": 33.5}}}, {"quantity": "segregation energy of the lowest state, in eV (negative where it's bound)", "methods_and_checks": ["r²SCAN forms and saddles in the DFT code, from a learned potential's search, with the other methods as single points on those structures, scaled to their own lattices. They're at 0 K, with one defect in a small periodic cell. Each migration barrier counts from the lowest state in its own cell, so a boundary that binds the mover can have a higher one than the crystal and still carry more. A migration barrier leaves out the cost of forming the defect. Antisites weren't sought beside a guest, while one of the host's own defects stands for any small group that was found with that atom less or more. Too few measurements could be compared to pass or fail our migration barriers in conducting compounds. The mean error of r²SCAN was 1.56 eV for 3 loosely measured activation energies of guests in films of TiN (205% of their size, with all of ours too high). Such measurements disagree widely, and a film may have open gaps between its grains."], "members": [{"member": "Σ11 (113)[1-10] symmetric tilt boundary", "r²SCAN": -1.32, "PBEsol": -1.15, "RPBE": -1.17}, {"member": "Σ5 (210)[001] symmetric tilt boundary", "note": "For F as an interstitial, at the boundary: its lowest form also has Al of the clean cell over 0.7 Å from any site, as when the guest pushes an atom aside or takes its place. Its routes don't pass that form, so its barriers assume equilibrium between the forms, and leaving it may take more.", "r²SCAN": -1.06, "PBEsol": -1.12, "RPBE": -1.05}, {"member": "Σ3 (112)[1-10] symmetric tilt boundary", "r²SCAN": -1.12, "PBEsol": -1.01, "RPBE": -0.99}, {"member": "Σ5 (310)[001] symmetric tilt boundary", "note": "For F as an interstitial, at the boundary: its highest hop along [001] moves 3 atoms at once, by 6.3 Å in all, in a cell only 8.2 Å wide, so its barrier may depend on that width.", "r²SCAN": -1.45, "PBEsol": -1.28, "RPBE": -1.29}], "agreement": {"margin": 0.05, "all methods": {"on_each_member's_sign": {"agree": 4, "disagree": 0}, "on_each_pair's_order": {"agree": 4, "disagree": 1, "too_close_to_tell": 1}}, "PBEsol against r²SCAN": {"on_each_member's_sign": {"agree": 4, "disagree": 0}, "on_each_pair's_order": {"agree": 4, "disagree": 1, "too_close_to_tell": 1}, "mean_difference": 0.0975, "mean_absolute_difference_as_percent_of_the_mean_size": 10.3, "mean_absolute_difference_in_changes_between_members_as_percent_of_their_mean_size": 54.7}, "RPBE against r²SCAN": {"on_each_member's_sign": {"agree": 4, "disagree": 0}, "on_each_pair's_order": {"agree": 5, "disagree": 1}, "mean_difference": 0.113, "mean_absolute_difference_as_percent_of_the_mean_size": 9.1, "mean_absolute_difference_in_changes_between_members_as_percent_of_their_mean_size": 34.3}}}, {"quantity": "migration barrier in the easiest direction less the perfect crystal's, in eV", "methods_and_checks": ["r²SCAN forms and saddles in the DFT code, from a learned potential's search, with the other methods as single points on those structures, scaled to their own lattices. They're at 0 K, with one defect in a small periodic cell. Each migration barrier counts from the lowest state in its own cell, so a boundary that binds the mover can have a higher one than the crystal and still carry more. A migration barrier leaves out the cost of forming the defect. Antisites weren't sought beside a guest, while one of the host's own defects stands for any small group that was found with that atom less or more. Too few measurements could be compared to pass or fail our migration barriers in conducting compounds. The mean error of r²SCAN was 1.56 eV for 3 loosely measured activation energies of guests in films of TiN (205% of their size, with all of ours too high). Such measurements disagree widely, and a film may have open gaps between its grains."], "members": [{"member": "Σ11 (113)[1-10] symmetric tilt boundary", "r²SCAN": 0.35, "PBEsol": 0.34, "RPBE": 0.32}, {"member": "Σ5 (210)[001] symmetric tilt boundary", "note": "For F as an interstitial, at the boundary: its lowest form also has Al of the clean cell over 0.7 Å from any site, as when the guest pushes an atom aside or takes its place. Its routes don't pass that form, so its barriers assume equilibrium between the forms, and leaving it may take more.", "r²SCAN": -0.18, "PBEsol": 0.02, "RPBE": -0.05}, {"member": "Σ3 (112)[1-10] symmetric tilt boundary", "r²SCAN": 0.13, "PBEsol": 0.14, "RPBE": 0.08}, {"member": "Σ5 (310)[001] symmetric tilt boundary", "note": "For F as an interstitial, at the boundary: its highest hop along [001] moves 3 atoms at once, by 6.3 Å in all, in a cell only 8.2 Å wide, so its barrier may depend on that width.", "r²SCAN": 0.24, "PBEsol": 0.18, "RPBE": 0.22}], "agreement": {"margin": 0.05, "all methods": {"on_each_member's_sign": {"agree": 3, "disagree": 0, "too_close_to_tell": 1}, "on_each_pair's_order": {"agree": 5, "disagree": 0, "too_close_to_tell": 1}}, "PBEsol against r²SCAN": {"on_each_member's_sign": {"agree": 3, "disagree": 0, "too_close_to_tell": 1}, "on_each_pair's_order": {"agree": 5, "disagree": 0, "too_close_to_tell": 1}, "mean_difference": 0.035, "mean_absolute_difference_as_percent_of_the_mean_size": 31.1, "mean_absolute_difference_in_changes_between_members_as_percent_of_their_mean_size": 47.1}, "RPBE against r²SCAN": {"on_each_member's_sign": {"agree": 3, "disagree": 0, "too_close_to_tell": 1}, "on_each_pair's_order": {"agree": 6, "disagree": 0}, "mean_difference": 0.0075, "mean_absolute_difference_as_percent_of_the_mean_size": 25.6, "mean_absolute_difference_in_changes_between_members_as_percent_of_their_mean_size": 32.4}}}, {"quantity": "activation energy of that mover's dilute flux in the easiest direction less the perfect crystal's, in eV (with the segregation energy counted)", "methods_and_checks": ["r²SCAN forms and saddles in the DFT code, from a learned potential's search, with the other methods as single points on those structures, scaled to their own lattices. They're at 0 K, with one defect in a small periodic cell. Each migration barrier counts from the lowest state in its own cell, so a boundary that binds the mover can have a higher one than the crystal and still carry more. A migration barrier leaves out the cost of forming the defect. Antisites weren't sought beside a guest, while one of the host's own defects stands for any small group that was found with that atom less or more. Too few measurements could be compared to pass or fail our migration barriers in conducting compounds. The mean error of r²SCAN was 1.56 eV for 3 loosely measured activation energies of guests in films of TiN (205% of their size, with all of ours too high). Such measurements disagree widely, and a film may have open gaps between its grains."], "members": [{"member": "Σ11 (113)[1-10] symmetric tilt boundary", "r²SCAN": -0.97, "PBEsol": -0.81, "RPBE": -0.85}, {"member": "Σ5 (210)[001] symmetric tilt boundary", "note": "For F as an interstitial, at the boundary: its lowest form also has Al of the clean cell over 0.7 Å from any site, as when the guest pushes an atom aside or takes its place. Its routes don't pass that form, so its barriers assume equilibrium between the forms, and leaving it may take more.", "r²SCAN": -1.23, "PBEsol": -1.1, "RPBE": -1.1}, {"member": "Σ3 (112)[1-10] symmetric tilt boundary", "r²SCAN": -0.99, "PBEsol": -0.87, "RPBE": -0.92}, {"member": "Σ5 (310)[001] symmetric tilt boundary", "note": "For F as an interstitial, at the boundary: its highest hop along [001] moves 3 atoms at once, by 6.3 Å in all, in a cell only 8.2 Å wide, so its barrier may depend on that width.", "r²SCAN": -1.21, "PBEsol": -1.09, "RPBE": -1.07}], "agreement": {"margin": 0.05, "all methods": {"on_each_member's_sign": {"agree": 4, "disagree": 0}, "on_each_pair's_order": {"agree": 4, "disagree": 0, "too_close_to_tell": 2}}, "PBEsol against r²SCAN": {"on_each_member's_sign": {"agree": 4, "disagree": 0}, "on_each_pair's_order": {"agree": 4, "disagree": 0, "too_close_to_tell": 2}, "mean_difference": 0.132, "mean_absolute_difference_as_percent_of_the_mean_size": 12.0, "mean_absolute_difference_in_changes_between_members_as_percent_of_their_mean_size": 13.0}, "RPBE against r²SCAN": {"on_each_member's_sign": {"agree": 4, "disagree": 0}, "on_each_pair's_order": {"agree": 4, "disagree": 0, "too_close_to_tell": 2}, "mean_difference": 0.115, "mean_absolute_difference_as_percent_of_the_mean_size": 10.5, "mean_absolute_difference_in_changes_between_members_as_percent_of_their_mean_size": 22.0}}}]}